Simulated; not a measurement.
{"formula": "Y3(SeO3)4F", "space_group": "P6_3", "property": "Bader charges", "method": {"name": "r²SCAN, with Bader's analysis of the density", "program": "our DFT code", "known_error": "In our tests on over 100 crystals, our DFT code's and VASP's mean charges of an element differed by 0.01 e in the median, and by about 0.3 e at most, in perchlorates, where our DFT code's match a calculation with all the electrons."}, "notes": ["A Bader charge is not an oxidation state: in a salt it's usually smaller, and in an alloy it also counts how the atoms share the space.", "Our own script averages the atoms' charges, and gives any maximum of the density on a bond between two like atoms of a non-metal or metalloid to those atoms.", "The remaining notes are on the crystal's structure and ground state.", "The gap in r²SCAN is typically 20 to 30% too narrow, by our tests."], "structure": {"cell": {"a": 10.061, "c": 7.198}, "sites": [["Y", "6c", 0.0704, 0.5249, 0], ["Se", "2b", "1/3", "2/3", 0.594], ["Se", "6c", 0.1371, 0.3013, 0.277], ["O", "6c", 0.0879, 0.4423, 0.2959], ["O", "6c", 0.0834, 0.7229, 0.435], ["O", "6c", 0.1315, 0.769, 0.071], ["O", "6c", 0.1607, 0.5454, 0.6988], ["F", "2b", "1/3", "2/3", 0.0298]], "relaxed_in": "r²SCAN", "starting_structure": "a guess, made by putting other elements into another crystal's structure, and relaxing or resizing it with learned potentials"}, "values": {"mean_charges_e": {"Y": 2.34, "Se": 2.11, "O": -1.22, "F": -0.83}, "mean_basin_volumes_Å3": {"Y": 12.2, "Se": 17.6, "O": 15.3, "F": 12.8}}, "ground_state": {"method": "r²SCAN", "program": "our DFT code", "energy_above_hull_meV_per_atom": 0, "magnetic_order": "none"}, "notes_on_the_results": {"notes": ["The basins leave out 4% of the cell, where the density is under 0.001 electrons per bohr³."]}, "run_times": {"this_property": ["Our DFT code, r²SCAN single point with Bader charges (40 atoms, 96 k-points): 29 s on 16 vCPUs (AMD EPYC)."]}}